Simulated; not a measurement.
{"formula": "ZnAu2I4", "space_group": "I-42m", "property": "Bader charges", "method": {"name": "r²SCAN+rVV10, with Bader's analysis of the density", "program": "our DFT code", "known_error": "In our tests on over 100 crystals, our DFT code's and VASP's mean charges of an element differed by 0.01 e in the median, and by about 0.3 e at most, in perchlorates, where our DFT code's match a calculation with all the electrons."}, "notes": ["A Bader charge is not an oxidation state: in a salt it's usually smaller, and in an alloy it also counts how the atoms share the space.", "Our own script averages the atoms' charges, and gives any maximum of the density on a bond between two like atoms of a non-metal or metalloid to those atoms.", "The values leave out spin–orbit coupling.", "The remaining notes are on the crystal's structure and ground state.", "In our tests on compounds of Rh, Ir, Pd, Pt or Au with oxygen or a halogen, the gap in r²SCAN+rVV10 was typically 30 to 50% narrower than HSE06's, which may itself be too wide.", "With spin–orbit coupling a gap in r²SCAN+rVV10 is usually too narrow, so it needn't be nearer the real one than the gap without."], "values": {"mean_charges_e": {"Zn": 0.8, "Au": 0.01, "I": -0.21}, "mean_basin_volumes_Å3": {"Au": 28.8, "Zn": 15.7, "I": 41.0}}, "structure": {"cell": {"a": 6.321, "c": 11.873}, "sites": [["Au", "4d", 0, 0.5, 0.25], ["Zn", "2a", 0, 0, 0], ["I", "8i", 0.2467, 0.2467, 0.3883]], "relaxed_in": "r²SCAN+rVV10", "starting_structure": "a guess, made by putting other elements into a structure that a learned potential had relaxed, and scaling its cell"}, "ground_state": {"method": "r²SCAN+rVV10", "program": "our DFT code", "energy_above_hull_meV_per_atom": 111, "magnetic_order": "none"}, "notes_on_the_results": {"notes": ["The remaining notes are on the crystal's structure and ground state.", "Another structure of this formula, one built by analogy with a form of Ag₂ZnI₄, in space group Pmn2_1, lies 22 meV per atom below the crystal."]}, "run_times": {"this_property": ["Our DFT code, r²SCAN+rVV10 single point with Bader charges (7 atoms, 200 k-points): 51 s on 4 vCPUs (Intel Xeon)."]}}